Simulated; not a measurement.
{"formula": "Sc2Mn3Si5", "space_group": "Ibam", "property": "plasma frequency and Fermi velocity", "method": {"name": "r²SCAN", "program": "The DFT code and BoltzTraP2 26.3.1", "known_error": "In our tests on 28 metals, its plasma frequencies missed the measured ones by 13% in the median and were mostly too high, most of all in the magnets Fe and FeSn, at 1.7 and 2.6 times the measured."}, "notes": ["BoltzTraP2 interpolated the bands from 832 irreducible k-points. The sums over the Fermi surface are at 300 K, without spin–orbit coupling. The plasma frequency is Drude's, unscreened. All electrons are taken to have one mean free path λ, which isn't calculated. Correlations that make electrons heavier are left out.", "These are the figures of the magnetic order that is given, and can change much with that order.", "The remaining notes are on the crystal's structure and ground state.", "r²SCAN can give a metal moments that are too large, or that the real one lacks, and can choose the wrong order."], "values": {"plasma_frequency_eV": 1.87, "rms_fermi_velocity_1e5_m_per_s": 2.97, "resistivity_times_mean_free_path_1e-16_ohm_m2": 44.1, "lowest_plasma_frequency_eV": 1.12, "highest_plasma_frequency_eV": 2.32, "resistivity_times_mean_free_path_along_best_axis_1e-16_ohm_m2": 29.1, "resistivity_times_mean_free_path_along_worst_axis_1e-16_ohm_m2": 110, "spin_polarisation_of_current_percent": -19}, "structure": {"cell": {"a": 9.185, "b": 11.914, "c": 5.211}, "sites": [["Sc", "8j", 0.234, 0.3568, 0], ["Mn", "4a", 0, 0, 0.25], ["Mn", "8j", 0.0794, 0.6483, 0], ["Si", "4b", 0.5, 0, 0.25], ["Si", "8g", 0, 0.2043, 0.25], ["Si", "8j", 0.1854, 0.0917, 0]], "relaxed_in": "r²SCAN", "starting_structure": "a guess, made by putting other elements into another crystal's structure, and relaxing or resizing it with learned potentials"}, "ground_state": {"method": "r²SCAN", "program": "dft", "energy_above_hull_meV_per_atom": 38, "magnetic_order": "ferrimagnetic"}, "notes_on_the_results": {"notes": ["The plasma frequency is 2.32 eV along c, 1.97 along a and 1.12 along b, with a root mean square of 1.87.", "The resistivity times λ is 29.1 × 10⁻¹⁶ Ω m² along c, 40.6 along a and 110 along b, with a harmonic mean of 44.1.", "The mean plasma frequency is 1.19 eV for the majority spin and 1.44 eV for the minority spin, which add in squares. In these sums the two spins have 0.11 and 0.11 states per eV and atom, with root-mean-square velocities of 2.67 and 3.24 × 10⁵ m/s. With one relaxation time, the current's spin polarisation is 19%, in favour of the minority spin."]}, "run_times": {"this_property": ["r²SCAN single point with band energies, 8 runs (20 atoms, 360 k-points, spin-polarised): from 34 s (bands at 54 k-points) to 92 s (bands at 320 k-points) on 16 vCPUs (AMD EPYC), summing to 8.6 min.", "BoltzTraP2, band interpolation and Boltzmann transport, 4 runs (20 atoms, 16 bands): from 4 s (54 irreducible k-points) to 6 s (832 irreducible k-points) on 4 vCPUs (AMD EPYC), summing to 20 s.", "Together these used 2.3 vCPU-hours."]}}